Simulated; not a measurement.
{"series": "Core-level shifts of Mg in wurtzite GaN", "what_changes": "its site, its partner and the charge", "about": "These values are gathered from the members' own records, and the series may have further members that aren't given here. A pair of members is compared in the methods that have both. The methods disagree on it if two put it in opposite orders, each by more than any stated margin, and it's otherwise too close to tell if one is within that margin. Signs are counted likewise. A percentage is null where the mean size is within the margin. Agreement between methods doesn't show that they're right.", "quantities": [{"quantity": "its Mg 2p shift, against the line of Mg_Ga(-1) in the same crystal, in eV", "methods_and_checks": ["Each is a ΔSCF shift in VASP, with a whole core hole, on r²SCAN's structure in a cell of 156 sites, and is positive for a higher binding energy. A small v is a vacancy. This method missed its lab check: r²SCAN's shifts of hosts' atoms were a mean 56% off those measured for the same bonds at surfaces, at interfaces and in films, mostly too large at charged defects and too small at neutral ones, and its shifts of guests were 89% off. That of Si–H in silicon had the wrong sign, and no metal's line was checked. In our test on one pair of gas molecules, the frozen core of this PAW file for Mg made the Mg 2p shift 13% larger than all-electron ΔSCF's in PySCF."], "members": [{"member": "Al_Ga–Mg_Ga(-1)", "note": "The Mg has 4 N at 2.03 to 2.04 Å.", "r²SCAN": 0.05, "HSE06": 0.05, "PBEsol": 0.05}, {"member": "B_Ga–Mg_Ga(-1)", "note": "The Mg has 4 N at 2.02 to 2.09 Å.", "r²SCAN": 0.2, "HSE06": 0.2, "PBEsol": 0.19}, {"member": "F_N–Mg_Ga(+1)", "note": "The Mg has 3 N at 1.99 to 2.01 Å and 1 F at 2.05 Å.", "r²SCAN": 1.59, "HSE06": 1.65, "PBEsol": 1.54}, {"member": "F_N–Mg_Ga(-1)", "note": "The Mg has 1 F at 1.91 Å and 3 N at 2.00 to 2.02 Å.", "r²SCAN": 0.64, "HSE06": 0.65, "PBEsol": 0.59}, {"member": "Ge_Ga–Mg_Ga(0)", "note": "The Mg has 4 N at 2.02 to 2.07 Å.", "r²SCAN": 0.51, "HSE06": 0.52, "PBEsol": 0.5}, {"member": "In_Ga–Mg_Ga(-1)", "note": "The Mg has 4 N at 2.02 to 2.04 Å.", "r²SCAN": -0.04, "HSE06": -0.04, "PBEsol": -0.04}, {"member": "Mg_Ga–Be_i(+1)", "note": "The Mg has 4 N at 1.95 to 2.11 Å and 1 Be at 2.26 Å.", "r²SCAN": 1.29, "HSE06": 1.32, "PBEsol": 1.25}, {"member": "Mg_Ga–F_i(-2)", "note": "The Mg has 1 F at 1.88 Å and 4 N at 2.05 to 2.14 Å.", "r²SCAN": -0.29, "HSE06": -0.3, "PBEsol": -0.32}, {"member": "Mg_Ga–F_i(0)", "note": "The Mg has 1 F at 1.86 Å, 4 N at 1.98 to 2.38 Å and 2 Ga at 2.71 Å.", "r²SCAN": 0.84, "HSE06": 0.84, "PBEsol": 0.81}, {"member": "Mg_Ga–H_i(0)", "note": "The Mg has 4 N at 2.02 to 2.16 Å.", "r²SCAN": 1.24, "HSE06": 1.26, "PBEsol": 1.18}, {"member": "Mg_Ga–Li_i(0)", "note": "The Mg has 4 N at 1.96 to 2.11 Å and 1 Li at 2.30 Å.", "r²SCAN": 0.65, "HSE06": 0.67, "PBEsol": 0.63}, {"member": "Mg_Ga–O_N(0)", "note": "The Mg has 3 N at 2.01 to 2.03 Å and 1 O at 2.05 Å.", "r²SCAN": 0.95, "HSE06": 0.98, "PBEsol": 0.92}, {"member": "Mg_Ga–S_N(0)", "note": "The Mg has 3 N at 1.99 Å and 1 S at 2.36 Å.", "r²SCAN": 0.66, "HSE06": 0.67, "PBEsol": 0.62}, {"member": "Mg_Ga–Sc_Ga(-1)", "note": "The Mg has 4 N at 2.03 Å.", "r²SCAN": 0.01, "HSE06": 0.02, "PBEsol": 0.02}, {"member": "Mg_Ga–Si_Ga(0)", "note": "The Mg has 4 N at 2.02 to 2.09 Å.", "r²SCAN": 0.59, "HSE06": 0.6, "PBEsol": 0.57}, {"member": "Mg_Ga–Sn_Ga(0)", "note": "The Mg has 4 N at 2.01 to 2.06 Å.", "r²SCAN": 0.43, "HSE06": 0.45, "PBEsol": 0.43}, {"member": "Mg_Ga–v_N(+2)", "note": "The Mg has 3 N at 1.96 to 1.97 Å.", "r²SCAN": 2.01, "HSE06": 2.1, "PBEsol": 1.97}, {"member": "Mg_Ga–v_N(0)", "note": "The Mg has 3 N at 2.00 Å.", "r²SCAN": 1.09, "HSE06": 1.11, "PBEsol": 1.05}], "agreement": {"margin": 0.1, "all methods": {"on_each_member's_sign": {"agree": 15, "disagree": 0, "too_close_to_tell": 3}, "on_each_pair's_order": {"agree": 140, "disagree": 0, "too_close_to_tell": 13}}, "HSE06 against r²SCAN": {"on_each_member's_sign": {"agree": 15, "disagree": 0, "too_close_to_tell": 3}, "on_each_pair's_order": {"agree": 141, "disagree": 0, "too_close_to_tell": 12}, "mean_difference": 0.0183, "mean_absolute_difference_as_percent_of_the_mean_size": 2.7, "mean_absolute_difference_in_changes_between_members_as_percent_of_their_mean_size": 3.4}, "PBEsol against r²SCAN": {"on_each_member's_sign": {"agree": 15, "disagree": 0, "too_close_to_tell": 3}, "on_each_pair's_order": {"agree": 140, "disagree": 0, "too_close_to_tell": 13}, "mean_difference": -0.0256, "mean_absolute_difference_as_percent_of_the_mean_size": 3.7, "mean_absolute_difference_in_changes_between_members_as_percent_of_their_mean_size": 3.4}}}]}